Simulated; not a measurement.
{"material": "I-42d AgInS₂(103) on Fm-3m MgS(100)", "family": "junctions of semiconductors and insulators", "design": {"substrate": "MgS", "film": "AgInS2", "fit": 1}, "method": "One abrupt interface between two stoichiometric slabs in vacuum, at 0 K, with the film strained to the substrate. Indices are on the axes of each space group's standard setting. Each crystal was relaxed beforehand in r²SCAN+rVV10 in VASP. The learned potential PET-MAD ranked its faces and endings, and with D3 chose the arrangement, and but for magnetic metals and some other magnets set the film's thinning and inner displacements and each slab's far face, which DFT holds as they are. r²SCAN+rVV10 in our DFT code (PAW, 480 eV, dipole correction) relaxed up to 6 Å on each side of the interface, and the same atoms of each slab alone, for up to three pairs of endings. The values are those of the pair with the highest work of separation less the cost of its two cuts, which is the potential's less what the bare slabs gain in DFT. Band edges are those of the unstrained bulk crystals in HSE06, plus any spin–orbit shift from r²SCAN in VASP, lined up by the atoms' potentials in each slab's middle, and followed to the interface along any field there.", "check_against_measurements": {"summary": "The valence offsets were compared with published measurements on 103 pairs, whatever face was measured, and the conduction offsets on 40, many of them derived from measured gaps. They were 0.91 and 0.93 eV off (root mean square). Half of the valence offsets were within 0.38 eV, but 19 missed by over 1 eV, and the worst by 3.9 eV. Sorted afterwards, those with a face that is said to be made neutral by a partly filled plane, or with a warning of a field, did no better than predicting no change, and those with a gap of over 6 eV were about 1.2 eV off. The work and the dipole are unchecked. About a fifth of the library was added after this comparison: most of its magnets, ordered alloys and semimetals, every crystal of over 24 atoms, and those with Pr, Nd or a noble gas.", "properties": {"valence offset": {"bar": "missed, with a mean error in a change of 0.92 eV, against a bar of 0.35 and 1.76 for predicting no change", "least_change_taken_as_resolved": "0.95 eV"}, "conduction offset": {"bar": "missed, with a mean error in a change of 0.70 eV, against a bar of 0.35 and 1.42 for predicting no change", "least_change_taken_as_resolved": "0.95 eV"}}}, "known_limit": "Our DFT code often warns that a k-mesh, which is shifted off Γ, lacks the crystal's symmetry. For 107 bulk crystals with that warning, the HSE06 gaps were within 0.1 eV of VASP's. Its effect on the slabs is untested.", "warnings": ["Nothing tests how far the two crystals would react in time, or whether this interface could be grown. Other faces, endings or oxygen contents can give very different values."], "caution": "Some of these results are doubtful; see the notes after them.", "substrate": {"formula": "MgS", "space_group": "Fm-3m", "lattice_lengths_A": [5.18, 5.18, 5.18], "face": "(100)", "cells_in_the_ending": 1, "outer_planes_before_relaxing": "MgS, MgS at 2.6 Å", "on_the_relaxed_bare_face": "each element's outermost atom lies at a depth of 0.0 Å for S and 0.2 Å for Mg", "hse06_gap_eV": 3.83, "r2scan_rvv10_gap_without_spin_orbit_coupling_eV": 3.46, "spin_orbit_coupling_included": false, "bare_ionisation_energy_eV": 5.99, "bare_electron_affinity_eV": 2.16}, "film": {"formula": "AgInS2", "space_group": "I-42d", "lattice_lengths_A": [5.877, 5.877, 11.228], "face": "(103)", "cells_in_the_ending": 1, "outer_planes_before_relaxing": "S, In at 0.4 Å, S at 0.8 Å, In at 1.2 Å", "on_the_relaxed_bare_face": "each element's outermost atom lies at a depth of 0.0 Å for S, 1.3 Å for In and 2.2 Å for Ag", "note": "The lattice lengths are the unstrained crystal's, and the bare levels the strained film's.", "hse06_gap_eV": 1.45, "r2scan_rvv10_gap_without_spin_orbit_coupling_eV": 0.78, "spin_orbit_coupling_included": true, "bare_ionisation_energy_eV": 6.88, "bare_electron_affinity_eV": 5.43}, "fit": "2 cells of AgInS₂(103) on 9 of MgS(100), with [3-1-1] along [011], in 120.8 Å² and 238 atoms; the film is strained by +2.0% and −3.6% in the plane and +1.1% along its normal", "values": {"valence_offset_eV": 0.72, "conduction_offset_eV": -1.66, "work_of_separation_J_per_m2": 0.49, "shortest_distance_across_A": 2.43, "interface_dipole_eV": 1.61, "alignment": "straddling (type I), with the lower conduction edge in AgInS₂ and the higher valence edge in AgInS₂"}, "standard_errors": {}, "definitions": {"valence_offset_eV": "The film's valence edge less the substrate's.", "conduction_offset_eV": "The film's conduction edge less the substrate's.", "work_of_separation_J_per_m2": "The energy to part the interface into two relaxed slabs, with the film still strained.", "shortest_distance_across_A": "The shortest distance between an atom of the substrate and one of the film.", "interface_dipole_eV": "How far joining raises the film's levels against the substrate's, from where a common vacuum level puts them."}, "search": ["the learned potential PET-MAD, with D3's dispersion, relaxed 32 placings of 2 pairs of endings, and has a work of separation of 0.48 J/m² for this one", "MgS ends, before relaxing and in one cell of its face, in MgS, MgS at 2.6 Å", "AgInS₂ ends, before relaxing and in one cell of its face, in S, In at 0.4 Å, S at 0.8 Å, In at 1.2 Å"], "other_endings": ["in the same DFT with AgInS₂ ending in Ag, S at 0.4 Å, Ag at 0.8 Å, S at 1.2 Å, which ranks 0.18 J/m² behind: valence offset +0.05 eV, conduction offset −2.33 eV, dipole +0.54 eV and work of separation 0.33 J/m², with a bare ionisation energy of 6.49 eV for AgInS₂ and Ag–S nearest across (its joined cell's furthest atom, of Ag, moved 1.05 Å)"], "bonding": "shortest distance across 2.43 Å (S–Mg, the film's atom first); contacts within 1.17 times their covalent radii and 0.7 Å of both atoms' shortest: S–Mg 2.5 per nm² at 2.43–2.58 Å, In–S 2.5 per nm² at 2.62–2.70 Å", "structure": {"cell_A": [[-10.989, 0.0, 0.0], [-3.663, -10.989, 0.0], [0.0, 0.0, 53.76]], "symbols": "Mg S Mg S Mg S Mg S Mg S Mg S Mg S Mg S Mg S Mg S Mg S Mg S Mg S Mg S Mg S Mg S Mg S Mg S Mg S Mg S Mg S Mg S Mg S Mg S Mg S Mg S Mg S Mg S Mg S Mg S Mg S Mg S Mg S Mg S Mg S Mg S Mg S Mg S Mg S Mg S Mg S Mg S Mg S Mg S Mg S Mg S Mg S Mg S Mg S Mg S Mg S Mg S Mg S Mg S Mg S Mg S Mg S Mg S Mg S Mg S Mg S Mg S Mg S Ag S Ag S In S In S Ag S Ag S In S In S Ag S Ag S In S In S Ag S Ag S In S In S Ag S Ag S In S In S Ag S Ag S In S In S Ag S Ag S In S In S Ag S Ag S In S In S Ag S Ag S In S In S Ag S Ag S In S In S Ag S Ag S In S In S Ag S Ag S In S In S Ag S Ag S In S In S Ag S Ag S In S In S", "substrate_atoms": 126, "positions_from_the_learned_potential_A": [[-7.33, -3.66, 7.36], [-9.16, -5.5, 7.18], [-9.16, -5.5, 9.79], [-10.99, -3.67, 9.87], [-10.99, -7.33, 12.43], [-9.16, -5.49, 12.43], [-9.16, -5.49, 15.02], [-7.33, -7.33, 15.02], [-10.99, -7.33, 17.61], [-9.16, -5.49, 17.61], [-9.16, -5.5, 20.23], [-10.98, -7.32, 20.15], [-10.99, -7.32, 22.68], [-9.1, -5.6, 22.79], [-7.33, -0.0, 7.36], [-9.16, -1.84, 7.18], [-9.16, -1.83, 9.79], [-10.99, -0.0, 9.87], [-10.99, -3.66, 12.43], [-9.16, -1.83, 12.43], [-9.16, -1.83, 15.02], [-7.33, -3.66, 15.02], [-10.99, -3.66, 17.61], [-9.16, -1.83, 17.61], [-9.16, -1.86, 20.22], [-11.01, -3.66, 20.24], [-10.89, -3.81, 22.9], [-9.14, -1.88, 22.73], [-3.67, -3.66, 7.36], [-5.5, -5.5, 7.18], [-5.49, -5.5, 9.79], [-7.33, -3.67, 9.87], [-7.33, -7.33, 12.43], [-5.49, -5.49, 12.43], [-5.49, -5.49, 15.02], [-3.66, -7.33, 15.02], [-7.33, -7.33, 17.61], [-5.49, -5.49, 17.61], [-5.49, -5.46, 20.25], [-7.29, -7.35, 20.14], [-7.32, -7.31, 22.61], [-5.54, -5.49, 22.87], [-3.67, -0.0, 7.36], [-5.5, -1.84, 7.18], [-5.49, -1.83, 9.79], [-7.33, -0.0, 9.87], [-7.33, -3.66, 12.43], [-5.49, -1.83, 12.43], [-5.49, -1.83, 15.02], [-3.66, -3.66, 15.02], [-7.33, -3.66, 17.61], [-5.49, -1.83, 17.61], [-5.49, -1.83, 20.12], [-7.29, -3.65, 20.22], [-7.41, -3.7, 22.79], [-5.65, -1.67, 23.29], [-7.33, -7.33, 7.36], [-9.16, -9.16, 7.18], [-9.16, -9.16, 9.79], [-10.99, -7.33, 9.87], [-7.33, -0.0, 12.43], [-9.16, -9.16, 12.43], [-9.16, -9.16, 15.02], [-3.66, -0.0, 15.02], [-7.33, -0.0, 17.61], [-9.16, -9.16, 17.61], [-9.16, -9.15, 20.24], [-7.3, -0.02, 20.19], [-11.08, -10.93, 22.7], [-9.16, -9.11, 22.81], [-10.99, -3.66, 7.36], [-1.83, -5.5, 7.18], [-12.82, -5.5, 9.79], [-3.66, -3.67, 9.87], [-3.66, -7.33, 12.43], [-1.83, -5.49, 12.43], [-1.83, -5.49, 15.02], [-10.99, -7.33, 15.02], [-3.66, -7.33, 17.61], [-1.83, -5.49, 17.61], [-1.83, -5.47, 20.23], [-3.68, -7.32, 20.13], [-3.61, -7.23, 22.57], [-1.85, -5.54, 22.76], [-0.0, -0.0, 7.36], [-1.83, -1.84, 7.18], [-1.83, -1.83, 9.79], [-3.66, -0.0, 9.87], [-3.66, -3.66, 12.43], [-1.83, -1.83, 12.43], [-1.83, -1.83, 15.02], [-10.99, -3.66, 15.02], [-3.66, -3.66, 17.61], [-1.83, -1.83, 17.61], [-1.84, -1.85, 20.23], [-3.7, -3.61, 20.29], [-3.7, -3.75, 22.99], [-2.0, -1.76, 22.93], [-3.67, -7.33, 7.36], [-5.5, -9.16, 7.18], [-5.49, -9.16, 9.79], [-7.33, -7.33, 9.87], [-3.66, -0.0, 12.43], [-5.49, -9.16, 12.43], [-5.49, -9.16, 15.02], [-0.0, -0.0, 15.02], [-3.66, -0.0, 17.61], [-5.49, -9.16, 17.61], [-5.47, -9.16, 20.16], [-3.66, -0.01, 20.29], [-7.4, -10.87, 22.87], [-5.39, -9.03, 22.88], [-10.99, -7.33, 7.36], [-12.82, -9.16, 7.18], [-12.82, -9.16, 9.79], [-3.66, -7.33, 9.87], [0.0, 0.0, 12.43], [-12.82, -9.16, 12.43], [-12.82, -9.16, 15.02], [-7.33, -0.0, 15.02], [0.0, 0.0, 17.61], [-12.82, -9.16, 17.61], [-12.81, -9.14, 20.22], [-3.69, -10.99, 20.21], [-10.87, -0.05, 22.73], [-12.79, -9.09, 22.79], [-6.61, -7.96, 45.75], [-5.84, -10.01, 46.58], [-3.72, -9.25, 45.48], [-10.93, -5.32, 46.01], [-9.1, -4.64, 44.72], [-7.11, -6.05, 44.46], [-4.66, -5.35, 44.41], [-3.25, -7.33, 43.88], [-11.86, -6.11, 43.8], [-8.71, -2.83, 43.12], [-8.16, -7.63, 42.65], [-6.45, -9.46, 42.33], [-4.19, -8.52, 41.92], [-13.67, -10.44, 41.53], [-9.56, -4.05, 41.13], [-8.1, -5.99, 40.66], [-5.76, -5.06, 40.36], [-4.26, -7.08, 39.92], [-12.93, -6.15, 39.54], [-9.47, -2.58, 39.15], [-9.02, -7.22, 38.73], [-5.64, -3.6, 38.29], [-5.18, -8.25, 37.94], [-3.72, -10.18, 37.47], [-10.53, -3.76, 37.16], [-9.04, -5.78, 36.72], [-6.72, -4.84, 36.35], [-5.09, -6.77, 35.96], [-2.81, -5.92, 35.54], [-12.25, -7.79, 35.1], [-9.95, -6.94, 34.74], [-6.67, -3.38, 34.28], [-6.15, -7.95, 33.97], [-4.66, -9.97, 33.53], [-13.33, -9.04, 33.15], [-9.87, -5.47, 32.76], [-7.59, -4.62, 32.34], [-6.04, -6.48, 31.91], [-3.74, -5.64, 31.55], [-13.28, -7.57, 31.08], [-10.93, -6.65, 30.78], [-7.61, -3.17, 30.34], [-7.28, -7.49, 29.84], [-5.54, -9.41, 29.76], [-3.27, -8.71, 29.09], [-10.7, -5.22, 28.7], [-8.49, -4.19, 28.23], [-6.87, -6.09, 27.78], [-4.24, -5.3, 27.33], [-3.35, -7.58, 26.82], [-12.34, -6.06, 26.16], [-7.99, -3.05, 26.06], [-8.26, -7.72, 26.7], [-7.09, -9.63, 25.76], [-4.71, -9.18, 25.46], [-10.77, -0.2, 25.16], [-4.78, -2.47, 45.75], [-4.0, -4.52, 46.58], [-1.89, -3.76, 45.48], [-12.76, -10.82, 46.01], [-10.94, -10.13, 44.72], [-5.28, -0.55, 44.46], [-6.49, -10.84, 44.41], [-1.42, -1.84, 43.88], [-10.03, -0.62, 43.8], [-10.54, -8.32, 43.12], [-6.33, -2.14, 42.65], [-4.62, -3.96, 42.33], [-2.36, -3.02, 41.92], [-11.84, -4.95, 41.53], [-11.39, -9.55, 41.13], [-6.27, -0.49, 40.66], [-7.59, -10.56, 40.36], [-2.43, -1.59, 39.92], [-11.1, -0.65, 39.54], [-11.31, -8.07, 39.15], [-7.19, -1.73, 38.73], [-7.48, -9.09, 38.29], [-3.34, -2.75, 37.94], [-1.89, -4.69, 37.47], [-12.37, -9.25, 37.16], [-7.21, -0.28, 36.72], [-8.55, -10.34, 36.35], [-3.26, -1.28, 35.96], [-0.98, -0.43, 35.54], [-10.42, -2.29, 35.1], [-8.12, -1.45, 34.74], [-8.5, -8.88, 34.28], [-4.32, -2.46, 33.97], [-2.83, -4.48, 33.53], [-11.5, -3.54, 33.15], [-11.7, -10.96, 32.76], [-9.42, -10.11, 32.34], [-4.21, -0.99, 31.91], [-1.91, -0.15, 31.55], [-11.45, -2.08, 31.08], [-9.1, -1.15, 30.78], [-9.44, -8.67, 30.34], [-5.26, -2.3, 30.0], [-3.64, -4.22, 29.54], [-1.31, -3.45, 29.21], [-12.74, -10.63, 28.81], [-10.5, -9.79, 28.37], [-5.41, -0.78, 27.94], [-6.78, -10.81, 28.07], [-1.24, -1.5, 27.79], [-9.53, -1.39, 27.07], [-10.59, -8.18, 26.49], [-5.72, -2.13, 25.85], [-3.75, -3.56, 25.57], [-1.47, -2.26, 25.46], [-10.99, -4.17, 25.34]], "relaxed_positions_A": [[-7.33, -3.66, 7.36], [-9.16, -5.5, 7.18], [-9.16, -5.5, 9.79], [-10.99, -3.67, 9.87], [-10.99, -7.33, 12.43], [-9.16, -5.49, 12.43], [-9.16, -5.49, 15.02], [-7.33, -7.33, 15.02], [-10.99, -7.33, 17.61], [-9.16, -5.49, 17.61], [-9.16, -5.49, 20.24], [-10.98, -7.32, 20.15], [-10.99, -7.31, 22.69], [-9.1, -5.59, 22.8], [-7.33, -0.0, 7.36], [-9.16, -1.84, 7.18], [-9.16, -1.83, 9.79], [-10.99, -0.0, 9.87], [-10.99, -3.66, 12.43], [-9.16, -1.83, 12.43], [-9.16, -1.83, 15.02], [-7.33, -3.66, 15.02], [-10.99, -3.66, 17.61], [-9.16, -1.83, 17.61], [-9.16, -1.86, 20.23], [-11.01, -3.66, 20.23], [-10.9, -3.81, 22.92], [-9.15, -1.88, 22.73], [-3.67, -3.66, 7.36], [-5.5, -5.5, 7.18], [-5.49, -5.5, 9.79], [-7.33, -3.67, 9.87], [-7.33, -7.33, 12.43], [-5.49, -5.49, 12.43], [-5.49, -5.49, 15.02], [-3.66, -7.33, 15.02], [-7.33, -7.33, 17.61], [-5.49, -5.49, 17.61], [-5.5, -5.47, 20.27], [-7.29, -7.35, 20.15], [-7.33, -7.31, 22.63], [-5.54, -5.49, 22.87], [-3.67, -0.0, 7.36], [-5.5, -1.84, 7.18], [-5.49, -1.83, 9.79], [-7.33, -0.0, 9.87], [-7.33, -3.66, 12.43], [-5.49, -1.83, 12.43], [-5.49, -1.83, 15.02], [-3.66, -3.66, 15.02], [-7.33, -3.66, 17.61], [-5.49, -1.83, 17.61], [-5.49, -1.83, 20.14], [-7.29, -3.65, 20.22], [-7.41, -3.7, 22.82], [-5.66, -1.66, 23.3], [-7.33, -7.33, 7.36], [-9.16, -9.16, 7.18], [-9.16, -9.16, 9.79], [-10.99, -7.33, 9.87], [-7.33, 0.0, 12.43], [-9.16, -9.16, 12.43], [-9.16, -9.16, 15.02], [-3.66, 0.0, 15.02], [-7.33, 0.0, 17.61], [-9.16, -9.16, 17.61], [-9.16, -9.15, 20.25], [-7.3, -0.02, 20.19], [-11.08, -10.93, 22.72], [-9.16, -9.11, 22.8], [-10.99, -3.66, 7.36], [-1.83, -5.5, 7.18], [-12.82, -5.5, 9.79], [-3.66, -3.67, 9.87], [-3.66, -7.33, 12.43], [-1.83, -5.49, 12.43], [-1.83, -5.49, 15.02], [-10.99, -7.33, 15.02], [-3.66, -7.33, 17.61], [-1.83, -5.49, 17.61], [-1.83, -5.47, 20.23], [-3.68, -7.32, 20.13], [-3.61, -7.23, 22.59], [-1.85, -5.53, 22.75], [-0.0, -0.0, 7.36], [-1.83, -1.84, 7.18], [-1.83, -1.83, 9.79], [-3.66, -0.0, 9.87], [-3.66, -3.66, 12.43], [-1.83, -1.83, 12.43], [-1.83, -1.83, 15.02], [-10.99, -3.66, 15.02], [-3.66, -3.66, 17.61], [-1.83, -1.83, 17.61], [-1.85, -1.85, 20.25], [-3.71, -3.61, 20.28], [-3.68, -3.76, 23.01], [-2.0, -1.76, 22.93], [-3.67, -7.33, 7.36], [-5.5, -9.16, 7.18], [-5.49, -9.16, 9.79], [-7.33, -7.33, 9.87], [-3.66, 0.0, 12.43], [-5.49, -9.16, 12.43], [-5.49, -9.16, 15.02], [0.0, 0.0, 15.02], [-3.66, 0.0, 17.61], [-5.49, -9.16, 17.61], [-5.47, -9.16, 20.17], [-3.66, -0.01, 20.29], [-7.4, -10.87, 22.9], [-5.39, -9.02, 22.89], [-10.99, -7.33, 7.36], [-12.82, -9.16, 7.18], [-12.82, -9.16, 9.79], [-3.66, -7.33, 9.87], [0.0, 0.0, 12.43], [-12.82, -9.16, 12.43], [-12.82, -9.16, 15.02], [-7.33, 0.0, 15.02], [0.0, 0.0, 17.61], [-12.82, -9.16, 17.61], [-12.81, -9.14, 20.24], [-3.69, -10.98, 20.21], [-10.88, -0.05, 22.74], [-12.79, -9.09, 22.79], [-6.63, -7.97, 45.77], [-5.85, -10.02, 46.6], [-3.74, -9.26, 45.5], [-10.95, -5.33, 46.02], [-9.12, -4.65, 44.74], [-7.12, -6.05, 44.48], [-4.68, -5.35, 44.43], [-3.26, -7.34, 43.9], [-11.88, -6.12, 43.82], [-8.73, -2.84, 43.14], [-8.17, -7.64, 42.67], [-6.46, -9.46, 42.35], [-4.21, -8.52, 41.94], [-13.69, -10.45, 41.54], [-9.57, -4.06, 41.15], [-8.12, -6.0, 40.68], [-5.77, -5.07, 40.37], [-4.28, -7.09, 39.93], [-12.95, -6.15, 39.56], [-9.49, -2.59, 39.17], [-9.04, -7.23, 38.74], [-5.66, -3.6, 38.31], [-5.19, -8.25, 37.95], [-3.74, -10.19, 37.49], [-10.55, -3.77, 37.18], [-9.06, -5.78, 36.74], [-6.74, -4.85, 36.36], [-5.11, -6.78, 35.97], [-2.83, -5.93, 35.55], [-12.27, -7.79, 35.12], [-9.97, -6.95, 34.76], [-6.69, -3.39, 34.29], [-6.17, -7.96, 33.99], [-4.68, -9.98, 33.55], [-13.35, -9.04, 33.17], [-9.89, -5.47, 32.78], [-7.61, -4.62, 32.36], [-6.06, -6.49, 31.93], [-3.76, -5.65, 31.57], [-13.29, -7.58, 31.1], [-10.95, -6.65, 30.8], [-7.62, -3.18, 30.36], [-7.29, -7.48, 29.86], [-5.55, -9.42, 29.78], [-3.28, -8.72, 29.11], [-10.72, -5.24, 28.71], [-8.5, -4.2, 28.24], [-6.87, -6.1, 27.79], [-4.24, -5.31, 27.31], [-3.34, -7.6, 26.83], [-12.26, -6.08, 26.29], [-7.98, -3.06, 26.05], [-8.26, -7.73, 26.7], [-7.09, -9.65, 25.77], [-4.71, -9.19, 25.49], [-10.77, -0.2, 25.16], [-4.8, -2.47, 45.77], [-4.02, -4.52, 46.6], [-1.9, -3.76, 45.5], [-12.78, -10.82, 46.02], [-10.95, -10.14, 44.74], [-5.29, -0.56, 44.48], [-6.51, -10.85, 44.43], [-1.43, -1.84, 43.9], [-10.05, -0.62, 43.82], [-10.56, -8.33, 43.14], [-6.34, -2.14, 42.67], [-4.63, -3.97, 42.35], [-2.38, -3.03, 41.94], [-11.86, -4.96, 41.54], [-11.4, -9.56, 41.15], [-6.29, -0.5, 40.68], [-7.6, -10.56, 40.37], [-2.45, -1.59, 39.93], [-11.12, -0.66, 39.56], [-11.32, -8.08, 39.17], [-7.21, -1.74, 38.74], [-7.49, -9.1, 38.31], [-3.36, -2.76, 37.95], [-1.91, -4.69, 37.49], [-12.38, -9.26, 37.18], [-7.22, -0.29, 36.74], [-8.57, -10.34, 36.36], [-3.28, -1.28, 35.97], [-1.0, -0.43, 35.55], [-10.44, -2.3, 35.12], [-8.14, -1.45, 34.76], [-8.52, -8.88, 34.29], [-4.34, -2.46, 33.99], [-2.84, -4.48, 33.55], [-11.52, -3.55, 33.17], [-11.72, -10.97, 32.78], [-9.44, -10.12, 32.36], [-4.23, -1.0, 31.93], [-1.93, -0.15, 31.57], [-11.46, -2.09, 31.1], [-9.12, -1.16, 30.8], [-9.45, -8.67, 30.36], [-5.27, -2.3, 30.0], [-3.66, -4.24, 29.54], [-1.33, -3.45, 29.22], [-12.75, -10.64, 28.81], [-10.51, -9.79, 28.39], [-5.41, -0.77, 27.95], [-6.77, -10.82, 28.09], [-1.22, -1.5, 27.8], [-9.52, -1.4, 27.06], [-10.58, -8.21, 26.47], [-5.71, -2.12, 25.88], [-3.74, -3.55, 25.58], [-1.46, -2.26, 25.48], [-11.0, -4.17, 25.35]], "largest_force_eV_per_A": 0.054}, "notes_on_the_results": {"warnings": ["The joined cell has rearranged, moving an atom of S in AgInS₂ by 1.3 Å, and another search could end elsewhere."]}, "run_times": ["structure search with the learned potential PET-MAD and D3 (238 atoms): 431 s on 16 vCPUs (AMD EPYC).", "r²SCAN+rVV10 potentials and edges of a bulk crystal in our DFT code, 2 runs (2 to 8 atoms): 3 to 7 s each on 16 vCPUs (AMD EPYC).", "HSE06 band edges of a bulk crystal in our DFT code, 2 runs (2 to 8 atoms): 4 to 20 s each on 16 vCPUs (AMD EPYC).", "r²SCAN+rVV10 relaxation of a slab in our DFT code, 5 runs (112 to 238 atoms): 53 to 553 s each on 16 vCPUs (AMD EPYC, Intel Xeon).", "r²SCAN+rVV10 single point of a slab in our DFT code, 5 runs (112 to 238 atoms): 39 to 656 s each on 16 vCPUs (Intel Xeon)."]}